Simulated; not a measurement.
{"formula": "SrCmIO6", "space_group": "P-31c", "property": "effective masses", "method": {"name": "r²SCAN without spin–orbit coupling or phonons, as the bare bands' conductivity masses, averaged over each edge's carriers at 300 K", "program": "The DFT code and BoltzTraP2 26.3.1"}, "notes": ["A carrier's mass is the harmonic mean over directions.", "The distance to the next band is the least at one k-point, among the states within 0.1 eV of the edge.", "The masses are averaged over magnetic domains.", "The moments are held in their order, which a real crystal may have lost at 300 K. Another order, even of nearly the same energy, can halve or double a heavy mass.", "Values are capped at 50 mₑ. A heavier mass is only rough, and the interpolation's noise can make it far too light.", "In reality an actinide's 5f bands are much changed by spin–orbit coupling and by correlation, which are left out, so the figures for any edge that is made of them are only a rough guide.", "The remaining notes are on the crystal's structure and ground state.", "Nearly all the compounds of Cm from which the hull is built are copies of like elements' compounds, so a missing competing phase is likelier than usual.", "The gap in r²SCAN is typically 20 to 30% too narrow, by our tests.", "With spin–orbit coupling a gap in r²SCAN is usually too narrow, so it needn't be nearer the real one than the gap without.", "r²SCAN can choose the wrong magnetic order, or give one to a crystal that really has none."], "caution": "Some of these results are doubtful; see the notes after them.", "structure": {"cell": {"a": 5.764, "c": 9.795}, "sites": [["Sr", "2b", 0, 0, 0], ["Cm", "2c", "1/3", "2/3", 0.25], ["I", "2d", "2/3", "1/3", 0.25], ["O", "12i", 0.0598, 0.4001, 0.641]], "relaxed_in": "r²SCAN", "starting_structure": "a guess, made by putting other elements into another crystal's structure, with its cell estimated from like compounds, by learned potentials and a fit to DFT's volumes"}, "values": {"electron_mass_mₑ": 0.66, "electron_masses_by_direction_mₑ": {"in the ab plane": 0.62, "along c": 0.76}, "electron_density_of_states_mass_mₑ": 0.63, "effective_density_of_conduction_states_at_300_K_per_cm3": 1.3e+19, "distance_to_the_next_conduction_band_of_its_spin_eV": 0.42, "hole_mass_mₑ": 12, "hole_masses_by_direction_mₑ": {"in the ab plane": 8.4, "along c": "over 50"}, "hole_density_of_states_mass_mₑ": 14, "effective_density_of_valence_states_at_300_K_per_cm3": 1.4e+21, "distance_to_the_next_valence_band_of_its_spin_eV": 0.0}, "ground_state": {"method": "r²SCAN", "program": "dft", "energy_above_hull_meV_per_atom": 27, "magnetic_order": "antiferromagnetic"}, "notes_on_the_results": {"notes": ["Holes: 8.37 mₑ in the ab plane and 140 along c, with a harmonic mean of 12.2. Their density-of-states mass, with all bands and valleys, is 14.3 mₑ. Two bands of one spin meet at the edge, to within 5 meV.", "The magnetic cell is twice as large as the crystal's primitive cell. That folds the bands, so the next band can be the same one, brought from another wavevector.", "The remaining notes are on the crystal's structure and ground state.", "The ground state's band edges weren't searched for again with spin–orbit coupling, so its gap with that may be too wide."], "on_the_method": {"known_error": "We have no test on magnets or on bands as narrow as its holes', whose masses depend strongly on the functional, and whose real carriers often hop as small polarons."}}, "run_times": {"this_property": ["r²SCAN single point with band energies, 8 runs (36 atoms, 96 k-points, spin-polarised): from 1.8 min (bands at 32 k-points) to 11 min (bands at 186 k-points) on 16 vCPUs, summing to 50 min.", "BoltzTraP2, band interpolation and Boltzmann transport (36 atoms, 12 bands, 363 irreducible k-points): 7 s on 4 vCPUs (Intel Xeon).", "Together these used 13 vCPU-hours."]}}